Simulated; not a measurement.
{"material": "Pm-3m K₃OI(110) on C2/c Ta₂O₅(100)", "family": "junctions of semiconductors and insulators", "design": {"substrate": "Ta2O5", "film": "K3OI", "fit": 1}, "method": "One abrupt interface between two stoichiometric slabs in vacuum, at 0 K, with the film strained to the substrate. Indices are on the axes of each space group's standard setting. Each crystal was relaxed beforehand in r²SCAN+rVV10 in VASP. The learned potential PET-MAD ranked its faces and endings, and with D3 chose the arrangement, and but for magnetic metals and some other magnets set the film's thinning and inner displacements and each slab's far face, which DFT holds as they are. r²SCAN+rVV10 in our DFT code (PAW, 480 eV, dipole correction) relaxed up to 6 Å on each side of the interface, and the same atoms of each slab alone, for up to three pairs of endings. The values are those of the pair with the highest work of separation less the cost of its two cuts, which is the potential's less what the bare slabs gain in DFT. Band edges are those of the unstrained bulk crystals in HSE06, plus any spin–orbit shift from r²SCAN in VASP, lined up by the atoms' potentials in each slab's middle, and followed to the interface along any field there.", "check_against_measurements": {"summary": "The valence offsets were compared with published measurements on 103 pairs, whatever face was measured, and the conduction offsets on 40, many of them derived from measured gaps. They were 0.91 and 0.93 eV off (root mean square). Half of the valence offsets were within 0.38 eV, but 19 missed by over 1 eV, and the worst by 3.9 eV. Sorted afterwards, those with a face that is said to be made neutral by a partly filled plane, or with a warning of a field, did no better than predicting no change, and those with a gap of over 6 eV were about 1.2 eV off. The work and the dipole are unchecked. About a fifth of the library was added after this comparison: most of its magnets, ordered alloys and semimetals, every crystal of over 24 atoms, and those with Pr, Nd or a noble gas.", "properties": {"valence offset": {"bar": "missed, with a mean error in a change of 0.92 eV, against a bar of 0.35 and 1.76 for predicting no change", "least_change_taken_as_resolved": "0.95 eV"}, "conduction offset": {"bar": "missed, with a mean error in a change of 0.70 eV, against a bar of 0.35 and 1.42 for predicting no change", "least_change_taken_as_resolved": "0.95 eV"}}}, "known_limit": "Our DFT code often warns that a k-mesh, which is shifted off Γ, lacks the crystal's symmetry. For 107 bulk crystals with that warning, the HSE06 gaps were within 0.1 eV of VASP's. Its effect on the slabs is untested.", "warnings": ["This is the B form of Ta₂O₅, which is made under pressure, and not the form of usual films.", "Nothing tests how far the two crystals would react in time, or whether this interface could be grown. Other faces, endings or oxygen contents can give very different values."], "caution": "Some of these results are doubtful; see the notes after them.", "substrate": {"formula": "Ta2O5", "space_group": "C2/c", "lattice_lengths_A": [12.798, 4.838, 5.511], "face": "(100)", "cells_in_the_ending": 1, "outer_planes_before_relaxing": "O₂, Ta₂ at 0.8 Å, O₂ at 1.2 Å, O₂ at 2.5 Å", "on_the_relaxed_bare_face": "each element's outermost atom lies at a depth of 0.0 Å for O and 0.9 Å for Ta", "hse06_gap_eV": 4.69, "r2scan_rvv10_gap_without_spin_orbit_coupling_eV": 3.68, "spin_orbit_coupling_included": true, "bare_ionisation_energy_eV": 8.86, "bare_electron_affinity_eV": 4.17}, "film": {"formula": "K3OI", "space_group": "Pm-3m", "lattice_lengths_A": [5.258, 5.258, 5.258], "face": "(110)", "cells_in_the_ending": 1, "outer_planes_before_relaxing": "K, KOI at 1.9 Å (the cut goes through a plane of K₂, and leaves it partly filled, with K)", "on_the_relaxed_bare_face": "each element's outermost atom lies at a depth of 0.0 Å for K, 1.5 Å for I and 1.6 Å for O", "note": "The lattice lengths are the unstrained crystal's, and the bare levels the strained film's.", "hse06_gap_eV": 2.36, "r2scan_rvv10_gap_without_spin_orbit_coupling_eV": 1.57, "spin_orbit_coupling_included": true, "bare_ionisation_energy_eV": 2.04, "bare_electron_affinity_eV": -0.31}, "fit": "2 cells of K₃OI(110) on 3 of Ta₂O₅(100), with [001] along [001], in 80.0 Å² and 176 atoms; the film is strained by +4.8% and −2.4% in the plane and +0.0% along its normal", "values": {"valence_offset_eV": 3.08, "conduction_offset_eV": 0.75, "work_of_separation_J_per_m2": 1.22, "shortest_distance_across_A": 1.8, "interface_dipole_eV": -3.74, "alignment": "staggered (type II), with the lower conduction edge in Ta₂O₅ and the higher valence edge in K₃OI"}, "standard_errors": {}, "definitions": {"valence_offset_eV": "The film's valence edge less the substrate's.", "conduction_offset_eV": "The film's conduction edge less the substrate's.", "work_of_separation_J_per_m2": "The energy to part the interface into two relaxed slabs, with the film still strained.", "shortest_distance_across_A": "The shortest distance between an atom of the substrate and one of the film.", "interface_dipole_eV": "How far joining raises the film's levels against the substrate's, from where a common vacuum level puts them."}, "search": ["the learned potential PET-MAD, with D3's dispersion, relaxed 32 placings, and has a work of separation of 0.72 J/m² for this one", "Ta₂O₅ ends, before relaxing and in one cell of its face, in O₂, Ta₂ at 0.8 Å, O₂ at 1.2 Å, O₂ at 2.5 Å", "K₃OI ends, before relaxing and in one cell of its face, in K, KOI at 1.9 Å (the cut goes through a plane of K₂, and leaves it partly filled, with K)"], "other_endings": [], "bonding": "shortest distance across 1.80 Å (O–Ta, the film's atom first); contacts within 1.17 times their covalent radii and 0.7 Å of both atoms' shortest: O–Ta 1.3 per nm² at 1.80 Å, K–O 13.8 per nm² at 2.59–2.97 Å, K–Ta 2.5 per nm² at 3.37–3.40 Å", "structure": {"cell_A": [[0.0, 5.511, 0.0], [-14.513, 0.0, 0.0], [0.0, 0.0, 50.4]], "symbols": "O O Ta Ta O O O O O O Ta Ta O O O O Ta Ta O O O O O O Ta Ta O O O O Ta Ta O O O O O O Ta Ta O O O O Ta Ta O O O O O O Ta Ta O O O O Ta Ta O O O O O O Ta Ta O O O O Ta Ta O O O O O O Ta Ta O O O O Ta Ta O O O O O O Ta Ta O O O O Ta Ta O O O O O O Ta Ta O O O O Ta Ta O O O O O O Ta Ta O O K K O I K K K O I K K K O I K K K O I K K K O I K K K O I K K K O I K K K O I K K K O I K K K O I K", "substrate_atoms": 126, "positions_from_the_learned_potential_A": [[-9.54, 5.14, 6.51], [-4.99, 2.39, 6.5], [-8.6, 3.65, 7.31], [-5.92, 0.89, 7.31], [-7.41, 2.12, 7.32], [-7.12, 4.88, 7.32], [-5.33, 0.99, 9.11], [-9.18, 3.74, 9.11], [-6.98, 2.86, 10.45], [-7.54, 0.11, 10.45], [-6.03, 1.34, 10.84], [-8.48, 4.09, 10.84], [-5.19, 5.05, 11.65], [-9.33, 2.29, 11.65], [-6.91, 1.22, 12.76], [-7.6, 3.98, 12.76], [-6.07, 4.94, 13.58], [-8.44, 2.19, 13.58], [-5.11, 3.41, 13.96], [-9.4, 0.66, 13.96], [-7.72, 2.55, 15.31], [-6.8, 5.3, 15.31], [-9.4, 4.44, 16.65], [-5.11, 1.68, 16.65], [-8.44, 2.91, 17.04], [-6.07, 0.15, 17.04], [-7.6, 1.12, 17.85], [-6.91, 3.88, 17.85], [-9.33, 2.79, 18.96], [-5.19, 0.05, 18.98], [-8.47, 0.98, 19.72], [-6.05, 3.74, 19.74], [-7.54, 4.97, 20.18], [-6.97, 2.22, 20.19], [-5.33, 4.18, 21.5], [-9.24, 1.38, 21.46], [-7.09, 0.36, 23.33], [-7.47, 3.09, 23.12], [-5.99, 4.25, 23.23], [-8.62, 1.5, 23.2], [-5.06, 2.76, 24.05], [-9.53, 5.49, 24.01], [-4.7, 5.14, 6.51], [-0.15, 2.39, 6.5], [-3.76, 3.65, 7.31], [-1.08, 0.89, 7.31], [-2.57, 2.12, 7.32], [-2.28, 4.88, 7.32], [-0.5, 0.99, 9.11], [-4.35, 3.74, 9.11], [-2.14, 2.86, 10.45], [-2.7, 0.11, 10.45], [-1.19, 1.34, 10.84], [-3.64, 4.09, 10.84], [-0.35, 5.05, 11.65], [-4.49, 2.29, 11.65], [-2.07, 1.22, 12.76], [-2.77, 3.98, 12.76], [-1.23, 4.94, 13.58], [-3.61, 2.19, 13.58], [-0.27, 3.41, 13.96], [-4.56, 0.66, 13.96], [-2.88, 2.55, 15.31], [-1.96, 5.3, 15.31], [-4.56, 4.44, 16.65], [-0.27, 1.68, 16.65], [-3.61, 2.91, 17.04], [-1.23, 0.15, 17.04], [-2.77, 1.12, 17.85], [-2.07, 3.88, 17.85], [-4.49, 2.8, 18.98], [-0.35, 0.03, 18.99], [-3.63, 0.99, 19.75], [-1.2, 3.74, 19.76], [-2.7, 4.98, 20.18], [-2.13, 2.22, 20.16], [-0.56, 4.03, 21.59], [-4.28, 1.42, 21.54], [-2.33, 0.13, 23.24], [-2.51, 2.89, 23.7], [-1.08, 4.17, 23.37], [-3.76, 1.44, 23.33], [-14.5, 2.68, 24.18], [-4.73, 0.02, 24.18], [-14.38, 5.14, 6.51], [-9.82, 2.39, 6.5], [-13.44, 3.65, 7.31], [-10.76, 0.89, 7.31], [-12.24, 2.12, 7.32], [-11.96, 4.88, 7.32], [-10.17, 0.99, 9.11], [-14.02, 3.74, 9.11], [-11.81, 2.86, 10.45], [-12.37, 0.11, 10.45], [-10.87, 1.34, 10.84], [-13.32, 4.09, 10.84], [-10.02, 5.05, 11.65], [-14.17, 2.29, 11.65], [-11.75, 1.22, 12.76], [-12.44, 3.98, 12.76], [-10.91, 4.94, 13.58], [-13.28, 2.19, 13.58], [-9.95, 3.41, 13.96], [-14.24, 0.66, 13.96], [-12.55, 2.55, 15.31], [-11.63, 5.3, 15.31], [-14.24, 4.44, 16.65], [-9.95, 1.68, 16.65], [-13.28, 2.91, 17.04], [-10.91, 0.15, 17.04], [-12.44, 1.12, 17.85], [-11.75, 3.88, 17.85], [-14.16, 2.8, 18.99], [-10.03, 0.04, 18.97], [-13.3, 0.98, 19.74], [-10.89, 3.73, 19.72], [-12.37, 4.97, 20.19], [-11.82, 2.22, 20.19], [-10.12, 4.13, 21.46], [-14.04, 1.3, 21.51], [-12.03, 0.06, 23.42], [-12.13, 2.84, 23.16], [-10.68, 4.18, 23.22], [-13.4, 1.41, 23.25], [-9.79, 2.73, 24.13], [-14.44, 5.46, 24.2], [-12.26, 4.01, 43.9], [-14.37, 1.26, 42.34], [-14.04, 4.01, 42.31], [-3.45, 1.26, 42.3], [-1.55, 4.01, 40.7], [-12.38, 4.01, 40.34], [-3.19, 1.26, 38.64], [-3.19, 4.01, 38.64], [-14.08, 1.26, 38.64], [-12.26, 4.01, 36.78], [-1.37, 4.01, 36.78], [-14.08, 1.26, 34.93], [-14.07, 4.01, 34.92], [-3.19, 1.26, 34.93], [-1.37, 4.01, 33.07], [-12.26, 4.01, 33.07], [-3.2, 1.26, 31.3], [-3.21, 4.02, 31.33], [-14.08, 1.26, 31.37], [-12.31, 4.01, 29.38], [-1.5, 4.02, 29.36], [-0.0, 1.31, 27.08], [-14.2, 4.02, 27.7], [-3.33, 1.25, 27.94], [-12.71, 4.07, 25.81], [-5.0, 4.01, 43.9], [-7.12, 1.26, 42.34], [-6.78, 4.01, 42.31], [-10.71, 1.26, 42.3], [-8.81, 4.01, 40.7], [-5.13, 4.01, 40.34], [-10.45, 1.26, 38.64], [-10.44, 4.01, 38.64], [-6.82, 1.26, 38.64], [-5.0, 4.01, 36.78], [-8.63, 4.01, 36.78], [-6.82, 1.26, 34.93], [-6.81, 4.01, 34.92], [-10.45, 1.26, 34.93], [-8.63, 4.01, 33.07], [-5.0, 4.01, 33.07], [-10.38, 1.26, 31.04], [-10.42, 4.01, 31.21], [-6.81, 1.26, 31.34], [-5.18, 4.01, 29.52], [-8.71, 4.0, 28.65], [-6.66, 1.24, 26.58], [-6.47, 4.02, 27.36], [-10.78, 1.25, 27.55], [-4.13, 3.99, 26.2]], "relaxed_positions_A": [[-9.54, 5.14, 6.51], [-4.99, 2.39, 6.5], [-8.6, 3.65, 7.31], [-5.92, 0.89, 7.31], [-7.41, 2.12, 7.32], [-7.12, 4.88, 7.32], [-5.33, 0.99, 9.11], [-9.18, 3.74, 9.11], [-6.98, 2.86, 10.45], [-7.54, 0.11, 10.45], [-6.03, 1.34, 10.84], [-8.48, 4.09, 10.84], [-5.19, 5.05, 11.65], [-9.33, 2.29, 11.65], [-6.91, 1.22, 12.76], [-7.6, 3.98, 12.76], [-6.07, 4.94, 13.58], [-8.44, 2.19, 13.58], [-5.11, 3.41, 13.96], [-9.4, 0.66, 13.96], [-7.72, 2.55, 15.31], [-6.8, 5.3, 15.31], [-9.4, 4.44, 16.65], [-5.11, 1.68, 16.65], [-8.44, 2.91, 17.04], [-6.07, 0.15, 17.04], [-7.6, 1.12, 17.85], [-6.91, 3.88, 17.85], [-9.33, 2.8, 18.95], [-5.18, 0.04, 18.99], [-8.41, 1.02, 19.75], [-5.97, 3.8, 19.95], [-7.54, 4.98, 20.19], [-6.97, 2.22, 20.21], [-5.36, 4.13, 21.61], [-9.27, 1.37, 21.45], [-6.99, 0.44, 23.3], [-7.42, 3.06, 23.11], [-6.08, 4.26, 23.84], [-8.54, 1.51, 23.16], [-4.85, 2.71, 24.08], [-9.41, 5.48, 24.02], [-4.7, 5.14, 6.51], [-0.15, 2.39, 6.5], [-3.76, 3.65, 7.31], [-1.08, 0.89, 7.31], [-2.57, 2.12, 7.32], [-2.28, 4.88, 7.32], [-0.5, 0.99, 9.11], [-4.35, 3.74, 9.11], [-2.14, 2.86, 10.45], [-2.7, 0.11, 10.45], [-1.19, 1.34, 10.84], [-3.64, 4.09, 10.84], [-0.35, 5.05, 11.65], [-4.49, 2.29, 11.65], [-2.07, 1.22, 12.76], [-2.77, 3.98, 12.76], [-1.23, 4.94, 13.58], [-3.61, 2.19, 13.58], [-0.27, 3.41, 13.96], [-4.56, 0.66, 13.96], [-2.88, 2.55, 15.31], [-1.96, 5.3, 15.31], [-4.56, 4.44, 16.65], [-0.27, 1.68, 16.65], [-3.61, 2.91, 17.04], [-1.23, 0.15, 17.04], [-2.77, 1.12, 17.85], [-2.07, 3.88, 17.85], [-4.46, 2.8, 18.99], [-0.33, 0.06, 18.96], [-3.66, 1.02, 19.75], [-1.2, 3.77, 19.76], [-2.66, 5.01, 20.17], [-2.11, 2.24, 20.18], [-0.43, 4.04, 21.52], [-4.31, 1.38, 21.51], [-2.28, 0.01, 23.17], [-2.34, 2.77, 23.58], [-0.99, 4.15, 23.29], [-3.7, 1.41, 23.28], [-14.39, 2.66, 24.18], [-4.56, 0.07, 24.28], [-14.38, 5.14, 6.51], [-9.82, 2.39, 6.5], [-13.44, 3.65, 7.31], [-10.76, 0.89, 7.31], [-12.24, 2.12, 7.32], [-11.96, 4.88, 7.32], [-10.17, 0.99, 9.11], [-14.02, 3.74, 9.11], [-11.81, 2.86, 10.45], [-12.37, 0.11, 10.45], [-10.87, 1.34, 10.84], [-13.32, 4.09, 10.84], [-10.02, 5.05, 11.65], [-14.17, 2.29, 11.65], [-11.75, 1.22, 12.76], [-12.44, 3.98, 12.76], [-10.91, 4.94, 13.58], [-13.28, 2.19, 13.58], [-9.95, 3.41, 13.96], [-14.24, 0.66, 13.96], [-12.55, 2.55, 15.31], [-11.63, 5.3, 15.31], [-14.24, 4.44, 16.65], [-9.95, 1.68, 16.65], [-13.28, 2.91, 17.04], [-10.91, 0.15, 17.04], [-12.44, 1.12, 17.85], [-11.75, 3.88, 17.85], [-14.16, 2.81, 18.96], [-10.02, 0.05, 18.95], [-13.29, 1.01, 19.75], [-10.84, 3.78, 19.74], [-12.34, 5.01, 20.18], [-11.82, 2.27, 20.16], [-10.09, 4.13, 21.48], [-13.99, 1.3, 21.53], [-11.95, 0.03, 23.51], [-12.05, 2.83, 23.12], [-10.59, 4.18, 23.28], [-13.29, 1.41, 23.25], [-9.72, 2.71, 24.18], [-14.39, 5.44, 24.14], [-13.01, 4.09, 43.8], [-15.12, 1.34, 42.24], [-14.79, 4.09, 42.22], [-4.2, 1.34, 42.2], [-2.3, 4.1, 40.61], [-13.13, 4.09, 40.25], [-3.94, 1.34, 38.55], [-3.93, 4.1, 38.55], [-14.82, 1.34, 38.55], [-13.01, 4.1, 36.69], [-2.12, 4.09, 36.69], [-14.82, 1.34, 34.83], [-14.82, 4.1, 34.83], [-3.94, 1.34, 34.83], [-2.12, 4.1, 32.97], [-13.01, 4.09, 32.97], [-3.88, 1.34, 31.28], [-3.96, 4.1, 31.16], [-14.8, 1.34, 31.23], [-13.2, 4.1, 29.23], [-2.01, 4.1, 29.36], [-0.56, 1.35, 26.64], [-15.13, 4.12, 27.26], [-3.86, 1.35, 27.92], [-13.01, 4.1, 25.88], [-5.75, 4.09, 43.8], [-7.86, 1.34, 42.24], [-7.53, 4.09, 42.22], [-11.46, 1.34, 42.2], [-9.56, 4.1, 40.61], [-5.88, 4.09, 40.25], [-11.2, 1.34, 38.55], [-11.19, 4.1, 38.55], [-7.57, 1.34, 38.55], [-5.75, 4.1, 36.69], [-9.38, 4.09, 36.69], [-7.57, 1.34, 34.83], [-7.56, 4.1, 34.83], [-11.2, 1.34, 34.83], [-9.38, 4.1, 32.97], [-5.75, 4.09, 32.97], [-11.21, 1.34, 31.08], [-11.19, 4.09, 31.05], [-7.55, 1.34, 30.99], [-5.58, 4.11, 29.31], [-9.64, 4.1, 29.11], [-6.46, 1.45, 25.84], [-6.59, 4.21, 25.57], [-11.42, 1.34, 27.57], [-3.07, 4.09, 25.94]], "largest_force_eV_per_A": 0.042}, "notes_on_the_results": {"warnings": ["The slab of K₃OI carries a field, by which its levels are put 0.15 eV higher at the interface than in its middle. The values are less sure for that.", "K₃OI's bare levels, and so the dipole, are those of its partly filled plane, and may be far from a real surface's. So may the line-up, where the crystals hardly bond.", "The joined cell has rearranged, moving an atom of K in K₃OI by 2.7 Å, and another search could end elsewhere.", "The crystals have begun to react or mix, and the values include that. These atoms have lost at least half of their shortest bonds to their own crystal, and are bonded to the other: 1 O of K₃OI (from K to Ta)."]}, "run_times": ["structure search with the learned potential PET-MAD and D3 (176 atoms): 419 s on 16 vCPUs (AMD EPYC).", "r²SCAN+rVV10 potentials and edges of a bulk crystal in our DFT code, 2 runs (5 to 14 atoms): 9 s each on 16 vCPUs (AMD EPYC, Intel Xeon).", "HSE06 band edges of a bulk crystal in our DFT code, 2 runs (5 to 14 atoms): 10 to 16 s each on 16 vCPUs (AMD EPYC, Intel Xeon).", "r²SCAN+rVV10 relaxation of a slab in our DFT code, 3 runs (50 to 176 atoms): 110 to 1,996 s each on 16 vCPUs (AMD EPYC, Intel Xeon).", "r²SCAN+rVV10 single point of a slab in our DFT code, 3 runs (50 to 176 atoms): 78 to 237 s each on 16 vCPUs (Intel Xeon)."]}